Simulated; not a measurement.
{"series": "Pairs of a vacancy of O with a defect on a site of Zn in wurtzite ZnO, at the charge +1", "what_changes": "the partner", "about": "These values are gathered from the members' own records, and the series may have further members that aren't given here. A pair of members is compared in the methods that have both. The methods disagree on it if two put it in opposite orders, each by more than any stated margin, and it's otherwise too close to tell if one is within that margin. Signs are counted likewise. A percentage is null where the mean size is within the margin. Agreement between methods doesn't show that they're right.", "quantities": [{"quantity": "the relaxation volume with the Fermi level tied to the conduction band's edge, in Å³", "methods_and_checks": ["Plane-wave PAW DFT, from supercells' stresses, with each method on its own lattice. Against measurements, and as a share of their mean size, HSE06 missed the volumes of 12 dopants in Si, Ge, GaAs and diamond by 20% on average, the pressure shifts of 16 levels in Si, Ge, GaAs and InP by 19%, and the traceless dipoles of 6 defects in Si and diamond by 26%, with every clear sign right. Most of those levels' shifts are largely the band's own. No other host was checked, and so no oxide or nitride."], "members": [{"member": "Ag on a site of Zn", "HSE06": 15.8, "DD-r²SCAN": 14.1, "r²SCAN": 10.7, "HSEsol": 14.1}, {"member": "Cu on a site of Zn", "HSE06": 13.9, "DD-r²SCAN": 12.9, "HSEsol": 13.0}, {"member": "In on a site of Zn", "HSE06": 5.9, "DD-r²SCAN": 5.3, "r²SCAN": 4.4}, {"member": "Li on a site of Zn", "HSE06": 10.7, "DD-r²SCAN": 10.2, "r²SCAN": 9.7}, {"member": "Na on a site of Zn", "HSE06": 16.4, "DD-r²SCAN": 15.6, "r²SCAN": 14.9}, {"member": "a vacancy of Zn", "HSE06": 14.0, "DD-r²SCAN": 13.2, "HSEsol": 12.6}], "agreement": {"margin": 0.7, "all methods": {"on_each_member's_sign": {"agree": 6, "disagree": 0}, "on_each_pair's_order": {"agree": 13, "disagree": 0, "too_close_to_tell": 2}}, "DD-r²SCAN against HSE06": {"on_each_member's_sign": {"agree": 6, "disagree": 0}, "on_each_pair's_order": {"agree": 13, "disagree": 0, "too_close_to_tell": 2}, "mean_difference": -0.9, "mean_absolute_difference_as_percent_of_the_mean_size": 7.0, "mean_absolute_difference_in_changes_between_members_as_percent_of_their_mean_size": 10.6}, "r²SCAN against HSE06": {"on_each_member's_sign": {"agree": 4, "disagree": 0}, "on_each_pair's_order": {"agree": 5, "disagree": 0, "too_close_to_tell": 1}, "mean_difference": -2.27, "mean_absolute_difference_as_percent_of_the_mean_size": 18.6, "mean_absolute_difference_in_changes_between_members_as_percent_of_their_mean_size": 33.6}, "HSEsol against HSE06": {"on_each_member's_sign": {"agree": 3, "disagree": 0}, "on_each_pair's_order": {"agree": 2, "disagree": 0, "too_close_to_tell": 1}, "mean_difference": -1.33, "mean_absolute_difference_as_percent_of_the_mean_size": 9.2, "mean_absolute_difference_in_changes_between_members_as_percent_of_their_mean_size": 42.1}}}]}